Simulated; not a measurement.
{"formula": "MgPd6Si4", "space_group": "P-6m2", "property": "plasma frequency and Fermi velocity", "method": {"name": "r²SCAN", "program": "The DFT code and BoltzTraP2 26.3.1", "known_error": "In our tests on 28 metals, its plasma frequencies missed the measured ones by 13% in the median and were mostly too high, most of all in the magnets Fe and FeSn, at 1.7 and 2.6 times the measured."}, "notes": ["BoltzTraP2 interpolated the bands from 703 irreducible k-points. The sums over the Fermi surface are at 300 K, without spin–orbit coupling. The plasma frequency is Drude's, unscreened. All electrons are taken to have one mean free path λ, which isn't calculated. Correlations that make electrons heavier are left out."], "structure": {"cell": {"a": 7.297, "c": 3.56}, "sites": [["Mg", "1a", 0, 0, 0], ["Pd", "3j", 0.5349, 0.4651, 0], ["Pd", "3k", 0.1933, 0.8067, 0.5], ["Si", "1c", "1/3", "2/3", 0], ["Si", "3k", 0.8142, 0.1858, 0.5]], "relaxed_in": "r²SCAN", "starting_structure": "a guess, made by putting other elements into another crystal's structure, and relaxing or resizing it with learned potentials"}, "values": {"plasma_frequency_eV": 4.04, "rms_fermi_velocity_1e5_m_per_s": 5.62, "resistivity_times_mean_free_path_1e-16_ohm_m2": 18.3, "lowest_plasma_frequency_eV": 3.87, "highest_plasma_frequency_eV": 4.35, "resistivity_times_mean_free_path_along_best_axis_1e-16_ohm_m2": 15.6, "resistivity_times_mean_free_path_along_worst_axis_1e-16_ohm_m2": 19.9}, "ground_state": {"method": "r²SCAN", "program": "dft", "energy_above_hull_meV_per_atom": 15, "magnetic_order": "none"}, "notes_on_the_results": {"notes": ["The plasma frequency is 3.87 eV in the ab plane and 4.35 along c, with a root mean square of 4.04. On their own k-mesh, these sums have 0.29 states per eV and atom at the Fermi level.", "The resistivity times λ is 19.9 × 10⁻¹⁶ Ω m² in the ab plane and 15.6 along c, with a harmonic mean of 18.3."]}, "run_times": {"this_property": ["r²SCAN single point with band energies (11 atoms, 396 k-points, bands at 56 k-points): 23 s on 4 vCPUs (AMD EPYC).", "r²SCAN single point with band energies, 6 runs (11 atoms, 396 k-points): from 13 s (bands at 120 k-points) to 31 s (bands at 320 k-points) on 16 vCPUs (AMD EPYC), summing to 2.3 min.", "BoltzTraP2, band interpolation and Boltzmann transport, 4 runs (11 atoms, 4 bands): from 5 s (56 irreducible k-points) to 8 s (703 irreducible k-points) on 4 vCPUs (AMD EPYC), summing to 27 s.", "Together these used 41 vCPU-minutes."]}}